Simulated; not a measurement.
{"series": "Adsorption of the hydrides of Si, P, S and Cl on hydroxylated monoclinic HfO₂(001), with 7.6 bridging OH per nm²", "what_changes": "the element", "about": "These values are gathered from the members' own records, and the series may have further members that aren't given here. A pair of members is compared in the methods that have both. The methods disagree on it if two put it in opposite orders, each by more than any stated margin, and it's otherwise too close to tell if one is within that margin. Signs are counted likewise. A percentage is null where the mean size is within the margin. Agreement between methods doesn't show that they're right.", "quantities": [{"quantity": "adsorption energy, in eV", "methods_and_checks": ["Plane-wave PAW DFT, with one adsorbate in a periodic slab's cell. A learned potential proposed the poses, r²SCAN+rVV10 relaxed the best, and the other functionals took its lowest structure, which they relaxed again on metals and left as it was elsewhere, so another form may be lower in them. Each value is for the lowest structure found in which the adsorbate stays whole, counted from the clean slab and the free adsorbate, and is negative for binding. A member that reacted in every start, or in effect in its lowest structure, is missing. Reactions weren't searched for and no barrier was calculated, so a member with no remark on a lower product may be only metastable too. Members can also differ in their cell, as each one's coverage shows, and unlike surfaces in their slab's thickness and in how fully they're ended."], "members": [{"member": "SiH4", "note": "0.9 per nm²; no bond to the surface; its class is unchecked against measurements", "r²SCAN+rVV10": -0.34, "rev-vdW-DF2": -0.27, "RPBE-D3": -0.32, "HSE06-D3": -0.4, "ωB97M-V": -0.37}, {"member": "PH3", "note": "0.9 per nm²; P bonded to the surface's Hf at 2.96 Å; its class is unchecked against measurements", "r²SCAN+rVV10": -0.56, "rev-vdW-DF2": -0.46, "RPBE-D3": -0.42, "HSE06-D3": -0.63, "ωB97M-V": -0.55}, {"member": "H2S", "note": "0.9 per nm²; S bonded to the surface's Hf at 2.87 Å, hydrogen-bonded; its class is unchecked against measurements", "r²SCAN+rVV10": -0.67, "rev-vdW-DF2": -0.55, "RPBE-D3": -0.5, "HSE06-D3": -0.69, "ωB97M-V": -0.62}, {"member": "HCl", "note": "0.9 per nm²; hydrogen-bonded; the search also met a lower product of a reaction, at -1.60 eV in r²SCAN+rVV10; its class is unchecked against measurements", "r²SCAN+rVV10": -0.4, "rev-vdW-DF2": -0.34, "RPBE-D3": -0.33, "HSE06-D3": -0.4, "ωB97M-V": -0.31}], "agreement": {"margin": 0.05, "all methods": {"on_each_member's_sign": {"agree": 4, "disagree": 0}, "on_each_pair's_order": {"agree": 5, "disagree": 1}}, "rev-vdW-DF2 against r²SCAN+rVV10": {"on_each_member's_sign": {"agree": 4, "disagree": 0}, "on_each_pair's_order": {"agree": 6, "disagree": 0}, "mean_difference": 0.0875, "mean_absolute_difference_as_percent_of_the_mean_size": 17.8, "mean_absolute_difference_in_changes_between_members_as_percent_of_their_mean_size": 18.3}, "RPBE-D3 against r²SCAN+rVV10": {"on_each_member's_sign": {"agree": 4, "disagree": 0}, "on_each_pair's_order": {"agree": 5, "disagree": 0, "too_close_to_tell": 1}, "mean_difference": 0.1, "mean_absolute_difference_as_percent_of_the_mean_size": 20.3, "mean_absolute_difference_in_changes_between_members_as_percent_of_their_mean_size": 45.2}, "HSE06-D3 against r²SCAN+rVV10": {"on_each_member's_sign": {"agree": 4, "disagree": 0}, "on_each_pair's_order": {"agree": 5, "disagree": 0, "too_close_to_tell": 1}, "mean_difference": -0.0375, "mean_absolute_difference_as_percent_of_the_mean_size": 7.6, "mean_absolute_difference_in_changes_between_members_as_percent_of_their_mean_size": 21.7}, "ωB97M-V against r²SCAN+rVV10": {"on_each_member's_sign": {"agree": 4, "disagree": 0}, "on_each_pair's_order": {"agree": 5, "disagree": 1}, "mean_difference": 0.03, "mean_absolute_difference_as_percent_of_the_mean_size": 9.1, "mean_absolute_difference_in_changes_between_members_as_percent_of_their_mean_size": 34.8}}}]}